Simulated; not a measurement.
{"material": "Pm-3m ScPd₃(110) on Fm-3m Li₂Te(111)", "family": "metals on semiconductors and insulators", "design": {"substrate": "Li2Te", "film": "ScPd3", "fit": 1}, "method": "One abrupt interface between two stoichiometric slabs in vacuum, at 0 K, with the film strained to the substrate. Indices are on the axes of each space group's standard setting. Each crystal was relaxed beforehand in r²SCAN+rVV10 in VASP. The learned potential PET-MAD ranked its faces and endings, and with D3 chose the arrangement, and but for magnetic metals and some other magnets set the film's thinning and inner displacements and each slab's far face, which DFT holds as they are. r²SCAN+rVV10 in our DFT code (PAW, 480 eV, dipole correction) relaxed up to 6 Å on each side of the interface, and the same atoms of each slab alone, for up to three pairs of endings. The values are those of the pair with the highest work of separation less the cost of its two cuts, which is the potential's less what the bare slabs gain in DFT. Band edges are those of the unstrained bulk crystals in HSE06, plus any spin–orbit shift from r²SCAN in VASP, lined up by the atoms' potentials in each slab's middle, and followed to the interface along any field there.", "check_against_measurements": {"summary": "The barriers were compared with published measurements on 249 pairs, whatever face was measured and with a pair's two barriers related by its measured gap, and were 0.45 eV off for electrons and 0.53 for holes (root mean square), with the largest misses on wide gaps. Their differences between two substrates under one metal beat predicting none, though for electrons only narrowly without the gaps of over 5 eV, but those between two metals on one substrate didn't: they were 0.44 eV off against 0.38, though 70% of those measured at 0.2 eV or more had the right sign. The works were compared with those of 62 pairs, mostly from liquid drops on ceramics or glass and then raised by 28% (the median by which the solid metals' calculated surface energies exceed their liquids' measured surface tensions), and were 0.76 J/m² too high on average, most of all on nitrides, SiC and diamond, and their differences were worse than predicting none (1.04 against 0.54 J/m²). The dipole is unchecked. Where two metals' barriers were calculated to differ by 0.65 eV or more, the measured difference was typically a third of that, so a ranking of metals is the calculation's, and may not hold in real contacts. The 25 electron barriers that were calculated at 0.6 eV or less, with 1.5 eV or more for holes, were 0.5 eV too low on average. About a fifth of the library was added after this comparison: most of its magnets, ordered alloys and semimetals, every crystal of over 24 atoms, and those with Pr, Nd or a noble gas. Eleven electron barriers with those metals, seven of them Cr's, were then 0.77 eV off, or 0.43 without Cr on BN, which was 2.2 eV too low. Three more were stopped unfinished.", "properties": {"electron barrier": {"bar": "missed, with an error in a change of substrate of 0.63 eV, against a bar of 0.40 and 1.31 for predicting no change", "least_change_taken_as_resolved": "0.65 eV"}, "hole barrier": {"bar": "missed, with an error in a change of substrate of 0.80 eV, against a bar of 0.40 and 1.71 for predicting no change", "least_change_taken_as_resolved": "0.8 eV"}}, "failed": {"a barrier's change between two metals on one substrate": "an error of 0.44 eV, against a bar of 0.40 and 0.38 for predicting no change", "work of separation": "an error in a change of 1.04 J/m², against a bar of 0.45 and 0.54 for predicting no change"}}, "known_limit": "Against measurements of liquid metals on crystals with a gap, this method's works of separation did worse than predicting no change. They are those of ideal, clean faces, and can be many times the measured ones, above all on diamond, SiC and nitrides. Our DFT code often warns that a k-mesh, which is shifted off Γ, lacks the crystal's symmetry. For 107 bulk crystals with that warning, the HSE06 gaps were within 0.1 eV of VASP's. Its effect on the slabs is untested.", "warnings": ["Nothing tests how far the two crystals would react in time, or whether this interface could be grown. Other faces, endings or oxygen contents can give very different values."], "substrate": {"formula": "Li2Te", "space_group": "Fm-3m", "lattice_lengths_A": [6.484, 6.484, 6.484], "face": "(111)", "cells_in_the_ending": 1, "outer_planes_before_relaxing": "Li, Te at 0.9 Å, Li at 1.9 Å", "on_the_relaxed_bare_face": "each element's outermost atom lies at a depth of 0.0 Å for Li and 0.7 Å for Te", "hse06_gap_eV": 2.92, "r2scan_rvv10_gap_without_spin_orbit_coupling_eV": 2.86, "spin_orbit_coupling_included": true, "bare_ionisation_energy_eV": 4.58, "bare_electron_affinity_eV": 1.66}, "film": {"formula": "ScPd3", "space_group": "Pm-3m", "lattice_lengths_A": [3.966, 3.966, 3.966], "face": "(110)", "cells_in_the_ending": 1, "outer_planes_before_relaxing": "Pd₂, ScPd at 1.4 Å, Pd₂ at 2.8 Å", "on_the_relaxed_bare_face": "each element's outermost atom lies at a depth of 0.0 Å for Pd and 1.3 Å for Sc", "note": "The lattice lengths are the unstrained crystal's, and the bare levels the strained film's.", "bare_work_function_eV": 4.5}, "fit": "4 cells of ScPd₃(110) on 5 of Li₂Te(111), with [001] along [1-21], in 91.0 Å² and 155 atoms; the film is strained by +2.2% and +0.1% in the plane and −0.5% along its normal", "values": {"electron_barrier_eV": 1.43, "hole_barrier_eV": 1.49, "work_of_separation_J_per_m2": 1.52, "shortest_distance_across_A": 2.58, "interface_dipole_eV": 1.41}, "standard_errors": {}, "definitions": {"electron_barrier_eV": "The substrate's conduction edge less the Fermi level.", "hole_barrier_eV": "The Fermi level less the substrate's valence edge.", "work_of_separation_J_per_m2": "The energy to part the interface into two relaxed slabs, with the film still strained.", "shortest_distance_across_A": "The shortest distance between an atom of the substrate and one of the film.", "interface_dipole_eV": "How far joining raises the film's levels against the substrate's, from where a common vacuum level puts them."}, "search": ["the learned potential PET-MAD, with D3's dispersion, relaxed 30 placings of 3 pairs of endings, and has a work of separation of 1.64 J/m² for this one", "Li₂Te ends, before relaxing and in one cell of its face, in Li, Te at 0.9 Å, Li at 1.9 Å", "ScPd₃ ends, before relaxing and in one cell of its face, in Pd₂, ScPd at 1.4 Å, Pd₂ at 2.8 Å"], "other_endings": ["in the same DFT with ScPd₃ ending in ScPd, Pd₂ at 1.4 Å, ScPd at 2.8 Å, which ranks 0.39 J/m² behind: electron barrier 1.24 eV, hole barrier 1.68 eV, dipole +0.85 eV and work of separation 1.13 J/m², with a bare work function of 3.75 eV for ScPd₃ and Pd–Li nearest across (its joined cell's furthest atom, of Li, moved 0.98 Å)", "in the same DFT with ScPd₃ ending in Pd, ScPd at 1.4 Å, Pd₂ at 2.8 Å (the cut goes through a plane of Pd₂, and leaves it partly filled, with Pd), which ranks 0.58 J/m² behind: electron barrier 1.28 eV, hole barrier 1.64 eV, dipole +1.22 eV and work of separation 1.12 J/m², with a bare work function of 4.17 eV for ScPd₃ and Pd–Li nearest across (its joined cell's furthest atom, of Li, moved 0.56 Å)"], "bonding": "shortest distance across 2.58 Å (Pd–Li, the film's atom first); contacts within 1.17 times their covalent radii and 0.7 Å of both atoms' shortest: Pd–Li 20.9 per nm² at 2.58–3.02 Å, Pd–Te 8.8 per nm² at 2.62–2.88 Å, Sc–Li 2.2 per nm² at 3.07 Å", "structure": {"cell_A": [[0.0, 7.941, 0.0], [-11.462, -3.971, 0.0], [0.0, 0.0, 44.8]], "symbols": "Li Te Li Li Te Li Li Te Li Li Te Li Li Te Li Li Te Li Li Te Li Li Te Li Li Te Li Li Te Li Li Te Li Li Te Li Li Te Li Li Te Li Li Te Li Li Te Li Li Te Li Li Te Li Li Te Li Li Te Li Li Te Li Li Te Li Li Te Li Li Te Li Li Te Li Sc Pd Pd Pd Sc Pd Pd Pd Sc Pd Pd Pd Sc Pd Pd Pd Sc Pd Pd Pd Sc Pd Pd Pd Sc Pd Pd Pd Sc Pd Pd Pd Sc Pd Pd Pd Sc Pd Pd Pd Sc Pd Pd Pd Sc Pd Pd Pd Sc Pd Pd Pd Sc Pd Pd Pd Sc Pd Pd Pd Sc Pd Pd Pd Sc Pd Pd Pd Sc Pd Pd Pd Sc Pd Pd Pd Sc Pd Pd Pd", "substrate_atoms": 75, "positions_from_the_learned_potential_A": [[-6.87, 1.33, 7.28], [-9.16, 2.65, 7.95], [-11.45, -3.97, 8.92], [-9.17, 2.65, 10.76], [-11.46, 3.97, 11.7], [-6.88, 1.32, 12.64], [-11.46, 3.97, 14.51], [-6.88, 1.32, 15.44], [-9.17, 2.65, 16.38], [-6.88, 1.32, 18.25], [-9.16, 2.66, 19.13], [-0.02, 7.93, 19.92], [-9.22, 2.71, 21.89], [-9.18, 0.06, 22.64], [-7.02, 1.39, 23.62], [-2.29, 1.33, 7.28], [-4.58, 2.65, 7.95], [-6.87, 3.98, 8.92], [-4.59, 2.65, 10.76], [-6.88, 3.97, 11.7], [-2.29, 1.32, 12.64], [-6.88, 3.97, 14.51], [-2.29, 1.32, 15.44], [-4.58, 2.65, 16.38], [-2.29, 1.32, 18.25], [-4.59, 2.65, 19.26], [-6.88, 3.96, 20.1], [-4.6, 2.79, 22.22], [-4.6, 0.08, 22.89], [-2.17, 1.39, 23.62], [-4.58, 5.3, 7.28], [-6.87, -1.32, 7.95], [-9.16, 0.0, 8.92], [-6.88, -1.32, 10.76], [-9.17, -0.0, 11.7], [-4.58, 5.29, 12.64], [-9.17, -0.0, 14.51], [-4.58, 5.29, 15.44], [-6.88, -1.32, 16.38], [-4.58, 5.29, 18.25], [-6.86, -1.34, 19.19], [-9.15, -0.01, 19.93], [-6.88, -1.26, 22.04], [-7.08, 4.09, 22.93], [-4.59, 5.38, 23.93], [-9.16, -2.64, 7.28], [-11.46, -1.32, 7.95], [-2.29, 3.98, 8.92], [-0.0, 2.65, 10.76], [-2.29, 3.97, 11.7], [-9.17, -2.65, 12.64], [-2.29, 3.97, 14.51], [-9.17, -2.65, 15.44], [-11.46, -1.32, 16.38], [-9.17, -2.65, 18.25], [-0.02, 2.66, 19.13], [-2.3, 3.96, 20.1], [-11.43, -1.26, 21.89], [-0.01, 0.06, 22.64], [-9.49, -2.46, 23.82], [-11.46, 1.33, 7.28], [-2.29, 6.62, 7.95], [-4.58, 0.0, 8.92], [-2.29, 6.62, 10.76], [-4.58, -0.0, 11.7], [-0.0, 5.29, 12.64], [-4.58, -0.0, 14.51], [-11.46, 1.32, 15.44], [-2.29, 6.62, 16.38], [-11.46, 1.32, 18.25], [-2.31, 6.6, 19.18], [-4.59, 0.0, 20.1], [-2.31, 6.68, 22.03], [-2.11, 4.09, 22.93], [-11.18, 1.51, 23.82], [-7.47, 1.47, 37.44], [-4.6, 1.47, 37.52], [-6.06, -0.52, 36.32], [-8.88, -0.52, 36.32], [-10.34, 1.46, 34.85], [-7.47, 1.47, 34.86], [-8.91, -0.52, 33.48], [-6.03, -0.52, 33.47], [-7.47, 1.47, 32.09], [-10.34, 1.47, 32.09], [-6.04, -0.52, 30.7], [-8.9, -0.52, 30.7], [-10.34, 1.47, 29.3], [-7.47, 1.47, 29.34], [-8.89, -0.5, 27.93], [-6.06, -0.55, 27.94], [-7.45, 1.47, 26.64], [-10.4, 1.5, 26.57], [-6.01, -0.47, 25.23], [-8.89, -0.37, 25.24], [-1.73, 1.47, 37.44], [-10.33, -2.5, 37.52], [-0.32, 7.42, 36.32], [-3.15, -0.52, 36.32], [-4.6, 1.46, 34.85], [-1.74, 1.47, 34.86], [-3.17, -0.52, 33.48], [-0.3, 7.42, 33.47], [-1.74, 1.47, 32.09], [-4.6, 1.47, 32.09], [-0.31, 7.42, 30.7], [-3.17, -0.52, 30.7], [-4.6, 1.45, 29.31], [-1.74, 1.47, 29.34], [-3.15, -0.54, 27.94], [-0.31, 7.44, 27.93], [-1.75, 1.48, 26.64], [-4.6, 1.47, 26.64], [-0.31, 7.57, 25.24], [-3.19, -0.46, 25.23], [-7.47, -2.5, 37.44], [-4.6, 5.44, 37.52], [-6.06, 3.45, 36.32], [-8.88, 3.45, 36.32], [-10.34, -2.51, 34.85], [-7.47, -2.5, 34.86], [-8.91, 3.45, 33.48], [-6.03, 3.45, 33.47], [-7.47, -2.5, 32.09], [-10.34, -2.5, 32.09], [-6.04, 3.45, 30.7], [-8.9, 3.45, 30.7], [-10.33, -2.5, 29.31], [-7.48, -2.51, 29.31], [-8.91, 3.45, 27.92], [-6.03, 3.47, 27.96], [-7.46, -2.52, 26.45], [-10.26, -2.48, 26.57], [-6.0, 3.39, 25.23], [-8.84, 3.33, 25.14], [-1.73, 5.44, 37.44], [-10.33, 1.47, 37.52], [-0.32, 3.45, 36.32], [-3.15, 3.45, 36.32], [-4.6, 5.44, 34.85], [-1.74, 5.44, 34.86], [-3.17, 3.45, 33.48], [-0.3, 3.45, 33.47], [-1.74, 5.44, 32.09], [-4.6, 5.44, 32.09], [-0.31, 3.45, 30.7], [-3.17, 3.45, 30.7], [-4.6, 5.44, 29.33], [-1.73, 5.43, 29.31], [-3.16, 3.47, 27.96], [-0.29, 3.45, 27.92], [-1.74, 5.42, 26.46], [-4.6, 5.44, 26.6], [-0.35, 3.32, 25.13], [-3.2, 3.38, 25.23]], "relaxed_positions_A": [[-6.87, 1.33, 7.28], [-9.16, 2.65, 7.95], [-11.45, -3.97, 8.92], [-9.17, 2.65, 10.76], [-11.46, 3.97, 11.7], [-6.88, 1.32, 12.64], [-11.46, 3.97, 14.51], [-6.88, 1.32, 15.44], [-9.17, 2.65, 16.38], [-6.88, 1.32, 18.25], [-9.16, 2.66, 19.13], [-0.02, 7.93, 19.94], [-9.21, 2.71, 21.9], [-9.18, 0.07, 22.66], [-7.03, 1.39, 23.66], [-2.29, 1.33, 7.28], [-4.58, 2.65, 7.95], [-6.87, 3.98, 8.92], [-4.59, 2.65, 10.76], [-6.88, 3.97, 11.7], [-2.29, 1.32, 12.64], [-6.88, 3.97, 14.51], [-2.29, 1.32, 15.44], [-4.58, 2.65, 16.38], [-2.29, 1.32, 18.25], [-4.59, 2.66, 19.27], [-6.88, 3.97, 20.12], [-4.59, 2.8, 22.26], [-4.59, 0.09, 22.93], [-2.15, 1.39, 23.66], [-4.58, 5.3, 7.28], [-6.87, -1.32, 7.95], [-9.16, 0.0, 8.92], [-6.88, -1.32, 10.76], [-9.17, 0.0, 11.7], [-4.58, 5.29, 12.64], [-9.17, 0.0, 14.51], [-4.58, 5.29, 15.44], [-6.88, -1.32, 16.38], [-4.58, 5.29, 18.25], [-6.86, -1.34, 19.19], [-9.16, -0.01, 19.94], [-6.88, -1.25, 22.05], [-7.1, 4.11, 23.0], [-4.59, 5.38, 24.02], [-9.16, -2.64, 7.28], [-11.46, -1.32, 7.95], [-2.29, 3.98, 8.92], [-0.0, 2.65, 10.76], [-2.29, 3.97, 11.7], [-9.17, -2.65, 12.64], [-2.29, 3.97, 14.51], [-9.17, -2.65, 15.44], [-11.46, -1.32, 16.38], [-9.17, -2.65, 18.25], [-0.01, 2.66, 19.13], [-2.29, 3.97, 20.12], [-11.44, -1.26, 21.9], [-0.01, 0.06, 22.66], [-9.54, -2.46, 23.91], [-11.46, 1.33, 7.28], [-2.29, 6.62, 7.95], [-4.58, 0.0, 8.92], [-2.29, 6.62, 10.76], [-4.58, 0.0, 11.7], [0.0, 5.29, 12.64], [-4.58, 0.0, 14.51], [-11.46, 1.32, 15.44], [-2.29, 6.62, 16.38], [-11.46, 1.32, 18.25], [-2.31, 6.61, 19.19], [-4.59, 0.02, 20.12], [-2.31, 6.69, 22.05], [-2.09, 4.11, 23.0], [-11.12, 1.51, 23.91], [-7.46, 1.46, 37.47], [-4.6, 1.46, 37.55], [-6.05, -0.53, 36.35], [-8.88, -0.53, 36.35], [-10.33, 1.45, 34.88], [-7.46, 1.45, 34.89], [-8.9, -0.53, 33.51], [-6.02, -0.53, 33.51], [-7.46, 1.45, 32.13], [-10.33, 1.45, 32.13], [-6.03, -0.53, 30.73], [-8.9, -0.53, 30.73], [-10.33, 1.45, 29.36], [-7.47, 1.46, 29.37], [-8.9, -0.52, 27.95], [-6.05, -0.55, 27.97], [-7.45, 1.47, 26.71], [-10.4, 1.48, 26.58], [-6.02, -0.48, 25.24], [-8.9, -0.36, 25.26], [-1.73, 1.46, 37.47], [-10.33, -2.52, 37.55], [-0.32, 7.41, 36.35], [-3.15, -0.53, 36.35], [-4.6, 1.45, 34.88], [-1.73, 1.45, 34.89], [-3.17, -0.53, 33.51], [-0.29, 7.41, 33.51], [-1.73, 1.45, 32.13], [-4.6, 1.45, 32.13], [-0.3, 7.41, 30.73], [-3.17, -0.53, 30.73], [-4.6, 1.43, 29.36], [-1.73, 1.46, 29.37], [-3.14, -0.56, 27.97], [-0.3, 7.43, 27.95], [-1.74, 1.47, 26.71], [-4.6, 1.45, 26.65], [-0.3, 7.58, 25.26], [-3.18, -0.47, 25.24], [-7.46, -2.51, 37.47], [-4.6, 5.43, 37.55], [-6.05, 3.44, 36.35], [-8.88, 3.44, 36.35], [-10.33, -2.52, 34.88], [-7.46, -2.52, 34.89], [-8.9, 3.44, 33.51], [-6.02, 3.44, 33.51], [-7.46, -2.52, 32.13], [-10.33, -2.52, 32.13], [-6.03, 3.44, 30.73], [-8.9, 3.44, 30.73], [-10.33, -2.51, 29.36], [-7.48, -2.53, 29.34], [-8.9, 3.43, 27.94], [-6.02, 3.45, 27.97], [-7.46, -2.53, 26.57], [-10.25, -2.5, 26.59], [-5.99, 3.36, 25.25], [-8.84, 3.28, 25.14], [-1.73, 5.43, 37.47], [-10.33, 1.46, 37.55], [-0.32, 3.44, 36.35], [-3.15, 3.44, 36.35], [-4.6, 5.42, 34.88], [-1.73, 5.43, 34.89], [-3.17, 3.44, 33.51], [-0.29, 3.44, 33.51], [-1.73, 5.42, 32.13], [-4.6, 5.42, 32.13], [-0.3, 3.44, 30.73], [-3.17, 3.44, 30.73], [-4.59, 5.44, 29.39], [-1.72, 5.42, 29.34], [-3.18, 3.45, 27.98], [-0.29, 3.44, 27.93], [-1.74, 5.41, 26.57], [-4.6, 5.43, 26.63], [-0.35, 3.27, 25.14], [-3.2, 3.37, 25.25]], "largest_force_eV_per_A": 0.025}, "run_times": ["structure search with the learned potential PET-MAD and D3 (155 atoms): 251 s on 16 vCPUs (AMD EPYC).", "r²SCAN+rVV10 potentials and edges of a bulk crystal in our DFT code (3 atoms): 5 s on 16 vCPUs (AMD EPYC).", "HSE06 band edges of a bulk crystal in our DFT code (3 atoms): 6 s on 16 vCPUs (Intel Xeon).", "r²SCAN+rVV10 relaxation of a slab in our DFT code, 7 runs (75 to 155 atoms): 17 to 416 s each on 16 vCPUs (AMD EPYC, Intel Xeon).", "r²SCAN+rVV10 single point of a slab in our DFT code, 7 runs (75 to 155 atoms): 38 to 957 s each on 16 vCPUs (AMD EPYC, Intel Xeon)."]}